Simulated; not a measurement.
{"series": "Cu clusters on monolayer 1T-PtSe₂", "what_changes": "the number of atoms", "about": "These values are gathered from the members' own records, and the series may have further members that aren't given here. A pair of members is compared in the methods that have both. The methods disagree on it if two put it in opposite orders, each by more than any stated margin, and it's otherwise too close to tell if one is within that margin. Signs are counted likewise. A percentage is null where the mean size is within the margin. Agreement between methods doesn't show that they're right.", "quantities": [{"quantity": "heaped less flat, for the whole cluster (positive if flat is lower), in eV", "methods_and_checks": ["Slab DFT in our DFT code, on the lowest flat and heaped clusters that a search with learned potentials and DFT found. Each semilocal method relaxed those, and any hybrid's or VASP's values are single points. A positive binding is a gain. One that breaks or much stretches a bond of the slab counts as reacted, and is used only where no other was found, or where most clusters react. A cluster is heaped if an atom sits on top of others, or stands over 1.2 Å above one and clearly further from the slab, so an upright one counts. Any other is called flat, and can be tilted, puckered or even three-dimensional. Either may be a saddle. This method missed our own marks against measurements. In r²SCAN+rVV10, dimers' binding on metals had a median error of 47% (0.09 eV; always guessing the measured median gives 34%), too strong in 6 of 14, with the right sign in 10 of 11 changes over 0.1 eV. Lone atoms' binding, nearly all on metals, had a median error of 26% (0.53 eV; always guessing the measured median gives 15%), too strong in 21 of 26, with the right sign in 48 of 62 changes over 0.1 eV. Whether the flat cluster of six is the lower gave the observed wetting in 50 of 59 pairs, and wrongly said 'wets' in 9 and 'does not wet' in 0, while guessing that metals alone are wetted gets 50. No nitride, silica or passivated face was among these. The search can miss a form's lowest cluster, and the slab, its mesh or a sheet's cell can be too small. A search of twice the effort from another seed, on 25 random pairs whose surface mostly stays intact, ended over 0.1 eV lower for 8 of 129 structures and as much higher for 1 (by at most 1.2 eV, or 11% of that one's binding against free atoms). It found 6 forms that the first hadn't, and missed 3. With a denser mesh (and a metal one layer thicker) or a wider sheet, the binding per atom of 12 clusters of four against free atoms moved by at most 0.09 eV (2%). Heaped less flat moved by at most 0.11 eV (10% of its mean size), but for one case whose new search missed the lowest heap, by 2.0 eV."], "members": [{"member": "2 atoms", "r²SCAN+rVV10": 0.53, "PBEsol": 0.53, "rev-vdW-DF2": 0.29, "HSE06+D3(BJ)": 0.49}, {"member": "3 atoms", "note": "A reacted structure lies 2.3 eV lower in r²SCAN+rVV10. Its own record lists doubts.", "r²SCAN+rVV10": -0.07, "PBEsol": -0.06, "rev-vdW-DF2": -0.12}, {"member": "4 atoms", "note": "Its own record lists doubts.", "r²SCAN+rVV10": 0.15, "PBEsol": 0.09, "rev-vdW-DF2": 0.17, "HSE06+D3(BJ)": 0.11}, {"member": "5 atoms", "note": "Its flat form's atoms differ in height by 0.8 Å, so that form isn't a level layer. Its own record lists doubts.", "r²SCAN+rVV10": 0.09, "PBEsol": 0.14, "rev-vdW-DF2": 0.04}, {"member": "6 atoms", "note": "Its own record lists doubts.", "r²SCAN+rVV10": 0.06, "PBEsol": 0.1, "rev-vdW-DF2": 0.08, "HSE06+D3(BJ)": -0.01}], "agreement": {"margin": 0.05, "all methods": {"on_each_member's_sign": {"agree": 3, "disagree": 0, "too_close_to_tell": 2}, "on_each_pair's_order": {"agree": 7, "disagree": 0, "too_close_to_tell": 3}}, "PBEsol against r²SCAN+rVV10": {"on_each_member's_sign": {"agree": 5, "disagree": 0}, "on_each_pair's_order": {"agree": 7, "disagree": 0, "too_close_to_tell": 3}, "mean_difference": 0.008, "mean_absolute_difference_as_percent_of_the_mean_size": 17.8, "mean_absolute_difference_in_changes_between_members_as_percent_of_their_mean_size": 20.2}, "rev-vdW-DF2 against r²SCAN+rVV10": {"on_each_member's_sign": {"agree": 4, "disagree": 0, "too_close_to_tell": 1}, "on_each_pair's_order": {"agree": 9, "disagree": 0, "too_close_to_tell": 1}, "mean_difference": -0.06, "mean_absolute_difference_as_percent_of_the_mean_size": 42.2, "mean_absolute_difference_in_changes_between_members_as_percent_of_their_mean_size": 45.7}, "HSE06+D3(BJ) against r²SCAN+rVV10": {"on_each_member's_sign": {"agree": 2, "disagree": 0, "too_close_to_tell": 1}, "on_each_pair's_order": {"agree": 3, "disagree": 0}, "mean_difference": -0.05, "mean_absolute_difference_as_percent_of_the_mean_size": 20.3, "mean_absolute_difference_in_changes_between_members_as_percent_of_their_mean_size": 6.4}}}, {"quantity": "binding of the last atom, against a lone adatom, in eV", "methods_and_checks": ["Slab DFT in our DFT code, on the lowest flat and heaped clusters that a search with learned potentials and DFT found. Each semilocal method relaxed those, and any hybrid's or VASP's values are single points. A positive binding is a gain. One that breaks or much stretches a bond of the slab counts as reacted, and is used only where no other was found, or where most clusters react. A cluster is heaped if an atom sits on top of others, or stands over 1.2 Å above one and clearly further from the slab, so an upright one counts. Any other is called flat, and can be tilted, puckered or even three-dimensional. Either may be a saddle. This method missed our own marks against measurements. In r²SCAN+rVV10, dimers' binding on metals had a median error of 47% (0.09 eV; always guessing the measured median gives 34%), too strong in 6 of 14, with the right sign in 10 of 11 changes over 0.1 eV. Lone atoms' binding, nearly all on metals, had a median error of 26% (0.53 eV; always guessing the measured median gives 15%), too strong in 21 of 26, with the right sign in 48 of 62 changes over 0.1 eV. Whether the flat cluster of six is the lower gave the observed wetting in 50 of 59 pairs, and wrongly said 'wets' in 9 and 'does not wet' in 0, while guessing that metals alone are wetted gets 50. No nitride, silica or passivated face was among these. The search can miss a form's lowest cluster, and the slab, its mesh or a sheet's cell can be too small. A search of twice the effort from another seed, on 25 random pairs whose surface mostly stays intact, ended over 0.1 eV lower for 8 of 129 structures and as much higher for 1 (by at most 1.2 eV, or 11% of that one's binding against free atoms). It found 6 forms that the first hadn't, and missed 3. With a denser mesh (and a metal one layer thicker) or a wider sheet, the binding per atom of 12 clusters of four against free atoms moved by at most 0.09 eV (2%). Heaped less flat moved by at most 0.11 eV (10% of its mean size), but for one case whose new search missed the lowest heap, by 2.0 eV."], "members": [{"member": "2 atoms", "r²SCAN+rVV10": 0.22, "PBEsol": 0.28, "rev-vdW-DF2": 0.23, "HSE06+D3(BJ)": 0.29}, {"member": "3 atoms", "note": "A reacted structure lies 2.3 eV lower in r²SCAN+rVV10. Its own record lists doubts.", "r²SCAN+rVV10": 0.62, "PBEsol": 0.54, "rev-vdW-DF2": 0.67}, {"member": "4 atoms", "note": "Its own record lists doubts.", "r²SCAN+rVV10": 0.87, "PBEsol": 0.82, "rev-vdW-DF2": 0.81}, {"member": "5 atoms", "note": "Its flat form's atoms differ in height by 0.8 Å, so that form isn't a level layer. Its own record lists doubts.", "r²SCAN+rVV10": 0.96, "PBEsol": 1.0, "rev-vdW-DF2": 0.9}, {"member": "6 atoms", "note": "Its own record lists doubts.", "r²SCAN+rVV10": 1.18, "PBEsol": 1.22, "rev-vdW-DF2": 1.08}], "agreement": {"margin": 0.05, "all methods": {"on_each_member's_sign": {"agree": 5, "disagree": 0}, "on_each_pair's_order": {"agree": 10, "disagree": 0}}, "PBEsol against r²SCAN+rVV10": {"on_each_member's_sign": {"agree": 5, "disagree": 0}, "on_each_pair's_order": {"agree": 10, "disagree": 0}, "mean_difference": 0.002, "mean_absolute_difference_as_percent_of_the_mean_size": 7.0, "mean_absolute_difference_in_changes_between_members_as_percent_of_their_mean_size": 16.4}, "rev-vdW-DF2 against r²SCAN+rVV10": {"on_each_member's_sign": {"agree": 5, "disagree": 0}, "on_each_pair's_order": {"agree": 10, "disagree": 0}, "mean_difference": -0.032, "mean_absolute_difference_as_percent_of_the_mean_size": 7.3, "mean_absolute_difference_in_changes_between_members_as_percent_of_their_mean_size": 16.4}}}, {"quantity": "energy per atom over the bulk metal, in eV", "methods_and_checks": ["Slab DFT in our DFT code, on the lowest flat and heaped clusters that a search with learned potentials and DFT found. Each semilocal method relaxed those, and any hybrid's or VASP's values are single points. A positive binding is a gain. One that breaks or much stretches a bond of the slab counts as reacted, and is used only where no other was found, or where most clusters react. A cluster is heaped if an atom sits on top of others, or stands over 1.2 Å above one and clearly further from the slab, so an upright one counts. Any other is called flat, and can be tilted, puckered or even three-dimensional. Either may be a saddle. This method missed our own marks against measurements. In r²SCAN+rVV10, dimers' binding on metals had a median error of 47% (0.09 eV; always guessing the measured median gives 34%), too strong in 6 of 14, with the right sign in 10 of 11 changes over 0.1 eV. Lone atoms' binding, nearly all on metals, had a median error of 26% (0.53 eV; always guessing the measured median gives 15%), too strong in 21 of 26, with the right sign in 48 of 62 changes over 0.1 eV. Whether the flat cluster of six is the lower gave the observed wetting in 50 of 59 pairs, and wrongly said 'wets' in 9 and 'does not wet' in 0, while guessing that metals alone are wetted gets 50. No nitride, silica or passivated face was among these. The search can miss a form's lowest cluster, and the slab, its mesh or a sheet's cell can be too small. A search of twice the effort from another seed, on 25 random pairs whose surface mostly stays intact, ended over 0.1 eV lower for 8 of 129 structures and as much higher for 1 (by at most 1.2 eV, or 11% of that one's binding against free atoms). It found 6 forms that the first hadn't, and missed 3. With a denser mesh (and a metal one layer thicker) or a wider sheet, the binding per atom of 12 clusters of four against free atoms moved by at most 0.09 eV (2%). Heaped less flat moved by at most 0.11 eV (10% of its mean size), but for one case whose new search missed the lowest heap, by 2.0 eV."], "members": [{"member": "2 atoms", "r²SCAN+rVV10": 1.89, "PBEsol": 1.77, "rev-vdW-DF2": 1.66}, {"member": "3 atoms", "note": "A reacted structure lies 2.3 eV lower in r²SCAN+rVV10. Its own record lists doubts.", "r²SCAN+rVV10": 1.73, "PBEsol": 1.64, "rev-vdW-DF2": 1.48}, {"member": "4 atoms", "note": "Its own record lists doubts.", "r²SCAN+rVV10": 1.58, "PBEsol": 1.51, "rev-vdW-DF2": 1.35}, {"member": "5 atoms", "note": "Its flat form's atoms differ in height by 0.8 Å, so that form isn't a level layer. Its own record lists doubts.", "r²SCAN+rVV10": 1.47, "PBEsol": 1.39, "rev-vdW-DF2": 1.26}, {"member": "6 atoms", "note": "Its own record lists doubts.", "r²SCAN+rVV10": 1.36, "PBEsol": 1.27, "rev-vdW-DF2": 1.17}], "agreement": {"margin": 0.04, "all methods": {"on_each_member's_sign": {"agree": 5, "disagree": 0}, "on_each_pair's_order": {"agree": 10, "disagree": 0}}, "PBEsol against r²SCAN+rVV10": {"on_each_member's_sign": {"agree": 5, "disagree": 0}, "on_each_pair's_order": {"agree": 10, "disagree": 0}, "mean_difference": -0.09, "mean_absolute_difference_as_percent_of_the_mean_size": 5.6, "mean_absolute_difference_in_changes_between_members_as_percent_of_their_mean_size": 8.3}, "rev-vdW-DF2 against r²SCAN+rVV10": {"on_each_member's_sign": {"agree": 5, "disagree": 0}, "on_each_pair's_order": {"agree": 10, "disagree": 0}, "mean_difference": -0.222, "mean_absolute_difference_as_percent_of_the_mean_size": 13.8, "mean_absolute_difference_in_changes_between_members_as_percent_of_their_mean_size": 10.6}}}]}